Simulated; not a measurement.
{"film": "amorphous In–Ga–Zn oxide (In:Ga:Zn = 1:2:1)", "defect": "one added F", "series": "Added F atoms in amorphous In–Ga–Zn oxide (In:Ga:Zn = 1:2:1), from site to site", "method": "Plane-wave PAW DFT in our DFT code, at the one k-point (¼, ¼, ¼) and at the film's own fixed lattice. r²SCAN found the structures, with the middle of a smooth cutoff at 330 eV in the searches and then at 540 eV. HSE06, DD-PBE0 and HISS are single points at those structures, at 510 eV. DD-PBE0 has 1/ε∞ = 0.287 of exact exchange, by the film's calculated ε∞, and HISS is a double range-separated hybrid. An even number of electrons was relaxed without spin, and then tested for a lower magnetic state in r²SCAN, but not in the hybrids. \"HSE06, relaxed\" is no single point, but has each structure converged again in HSE06. At each charge DFT relaxed starting structures about the site. Where a first round of those gave a form of the wanted sort, with an even number of electrons, a learned potential proposed more. The lowest form of that sort was taken, which needn't be the lowest in the cell. Where hops were searched, it then settled, step by step, into any lower minimum that it reaches with its charge kept, either over less than 0.2 eV or, if that minimum is no hop away, by a way no higher than its lowest hop. The film wasn't annealed about it. Only the ion F⁻ was searched, between the film's atoms or in the place of an O that it pushes out. The first starts lay within about 3.5 Å of the chosen O, and were followed wherever they relaxed to. A hop moves the defect by over 1.5 Å, or changes which anions are bonded to each other. It keeps its charge all the way, and in r²SCAN has a barrier back of at least 0.15 eV. Ways on which the charge leaves for a band weren't aimed at, and don't count. A move of under 2.5 Å counts only if the ion both loses a metal and gains one. Changing places with an O was hardly searched. A hop may only cross the void that it's in, and leaving that can take several times as much, so the lowest doesn't show how mobile it is. A hop's barrier is r²SCAN's highest saddle over the start, with no zero-point energy or correction for images. Where it has several, those within 0.1 eV of that one were tested too, and some lower ones, as where its prefactor is large. Its rate adds the waiting time over any of them that lengthens the wait by a quarter or more in some method. An untested one may still be the slowest. A rate is along that one way, and counts no time in any minimum but the start. A hop's end may fall further. A single hop may be undone, so these aren't the activation energies of diffusion. Climbing-image nudged elastic bands (NEBs) ran towards the likeliest neighbouring minima. A saddle was sought at each hump, and any that converged was relaxed down both sides, until saddles, or NEBs with no hump, joined the two ends, or a few rounds had run. The lowest hops found are given, with each sort of end in turn. Rates are from harmonic transition-state theory with quantum modes and no thermal expansion, times Skodje and Truhlar's tunnelling factor for a parabolic barrier. A prefactor is one saddle's rate divided by exp(−barrier/kT), so it includes the zero-point energy, which the barrier leaves out. Every method's rate has r²SCAN's prefactor, in which any other mode within 15 cm⁻¹ of zero counts as 15. The modes are the whole cell's, at the lower cutoff. Structures and charges are r²SCAN's. A way that was still unjoined after a few rounds of NEBs was dropped, unless those put it under every joined hop, in which case more were run. In, Ga and Zn count as bonded to O, F or N within 2.65, 2.35 and 2.5 Å, and to Cl within 0.35 more. Two anions are bonded within 2.1 Å, or 2.3 with Cl. A metal's count of O leaves out an added O₂. Its bond to O is broken or made if it passes that length by 0.15 Å on both sides.", "film's_making": "The film is modelled by 8 cubic, periodic and stoichiometric cells of 171 atoms, with no surface and no hydrogen of their own. A learned potential cooled each from a melt, at 10 K/ps from 1,900 to 700 K, at no pressure. r²SCAN relaxed the cells to zero pressure, though a cube keeps a shear stress of about 1 GPa, and aged them: it put a vacancy (neutral, and +2) or a proton at each O, or a hydride beside each metal atom, relaxed, undid that and relaxed again, and kept any form that was over 0.04 eV lower with no O–O or metal–metal bond. A wider search can still find lower ones. A sputtered or ALD film isn't made so, and its structure may differ.", "known_errors": "At 14 sites of seven such defects in two compositions, r²SCAN's search was repeated with about twice the starts and paths. Two, of F and Cl in an O's place, found lower starts and hadn't ended. Of the others' 14 lowest barriers, eight stayed within 0.05 eV, and six fell, by 3 to 23%, so a lower hop is often missed. Converged again in cells four times as large, in r²SCAN at the lower cutoff, 13 barriers moved by 0.06 eV (root mean square; 4% of their mean), and one of them by about 20%. Another, which moves 26 atoms, didn't converge there. At the same structures, 94 r²SCAN barriers, none of them O₂'s, differed in VASP by 0.05 eV (root mean square; 4% of their mean), and the oxide ion's by 9%. Against the RPA at the same structures, 131 barriers of F, Cl, N₂ and the oxide ion differed by 8% in r²SCAN, 4% in HSE06, 5% in DD-PBE0 and 14% in HISS (root mean squares, over their mean of 1.3 eV). These defects' prefactors weren't tested, and nor was the harmonic approximation.", "lab_check": "We know of no measured barrier or rate that is surely this defect's, so these values are unchecked.", "cell": {"atoms": "In18 Ga36 Zn18 O99", "side_Å": 12.83, "film's_density_g/cm³": 5.66}, "site": "cell 3, site 118, an O that was chosen at random, apart from its cell's others", "charges": [{"charge": "−1", "start": {"it_is": "a fluoride ion", "its_anions": [{"atom": "F", "its_metals_(and_how_many_O_each_has)": "Ga at 2.16 Å (4 O), Zn at 2.17 Å (4 O), In at 2.31 Å (5 O)", "Bader_charge_e": -0.8}]}, "search": "21 relaxations at neighbouring places, 31 NEBs and 35 saddles, some of which may be the same", "hops": [{"hop": "F moves to another place", "its_move_Å": 4.22, "its_metals": {"kept": "none", "lost": "InGaZn", "gained": "Ga2"}, "saddles_on_the_way": 1, "film's_change": {"furthest_move": "F by 4.22 Å", "move_over_0.5_Å": "1 F, 4 O and 1 Zn", "bonds_broken": "1 Ga–O and 2 Zn–O", "bonds_made": "1 In–O and 1 Zn–O"}, "saddle": {"its_unstable_mode_moves_most": "F", "its_anions": [{"atom": "F", "its_metals_(and_how_many_O_each_has)": "Ga at 1.92 Å (4 O), Ga at 2.31 Å (4 O)", "Bader_charge_e": -0.81}], "atoms_within_3.5_Å_of_the_moving_F_xyz": "F 0.00 0.00 0.00; Ga -0.56 1.29 1.30; Ga -1.77 -1.44 0.39; O -2.19 0.42 0.84; O 1.95 -1.65 0.15; O 2.39 1.16 0.05; O -1.14 -2.13 -1.26; O 0.80 1.10 2.50; O -0.72 2.76 0.16; Ga 2.80 -0.36 -1.02; In 0.81 -2.71 -1.19; In -2.32 1.73 -1.03; O 0.19 -0.02 -3.22; O -0.98 -2.78 1.44; Ga 2.48 1.06 1.87; Ga 1.82 -1.94 1.98; Zn -1.32 -1.19 -2.93", "imaginary_wavenumber_cm⁻¹": 97}, "end": {"it_is": "a fluoride ion", "its_anions": [{"atom": "F", "its_metals_(and_how_many_O_each_has)": "Ga at 1.99 Å (4 O), Ga at 2.04 Å (4 O)", "Bader_charge_e": -0.82}]}, "end_over_the_start_eV": {"r²SCAN": 0.25, "HSE06": 0.34, "DD-PBE0": 0.38, "HISS": 0.48, "HSE06, relaxed": 0.33}, "barrier_eV": {"r²SCAN": 1.06, "HSE06": 1.14, "DD-PBE0": 1.19, "HISS": 1.33, "HSE06, relaxed": 1.14}, "barrier's_range_across_methods": {"eV": 0.27, "percent_of_their_mean": 23}, "zero-point_change_eV": -0.03, "rates": {"100 °C": {"prefactor_THz": 12.0, "log10_of_the_rate_per_second": {"r²SCAN": -1.2, "HSE06": -2.3, "DD-PBE0": -3.0, "HISS": -4.8, "HSE06, relaxed": -2.3}, "range_in_decades": 3.6}, "250 °C": {"prefactor_THz": 11.0, "log10_of_the_rate_per_second": {"r²SCAN": 2.8, "HSE06": 2.1, "DD-PBE0": 1.6, "HISS": 0.3, "HSE06, relaxed": 2.0}, "range_in_decades": 2.6}, "400 °C": {"prefactor_THz": 10.0, "log10_of_the_rate_per_second": {"r²SCAN": 5.1, "HSE06": 4.5, "DD-PBE0": 4.1, "HISS": 3.1, "HSE06, relaxed": 4.5}, "range_in_decades": 2.0}}}, {"hop": "F moves to another place", "its_move_Å": 4.55, "its_metals": {"kept": "none", "lost": "InGaZn", "gained": "InGaZn"}, "saddles_on_the_way": 3, "film's_change": {"furthest_move": "F by 4.55 Å", "move_over_0.5_Å": "1 F and 1 O", "bonds_broken": "1 Zn–O", "bonds_made": "1 Ga–O"}, "saddle": {"its_unstable_mode_moves_most": "F", "its_anions": [{"atom": "F", "its_metals_(and_how_many_O_each_has)": "Zn at 2.01 Å (4 O), Zn at 2.07 Å (4 O), In at 2.11 Å (5 O)", "Bader_charge_e": -0.8}], "atoms_within_3.5_Å_of_the_moving_F_xyz": "F 0.00 0.00 0.00; Zn -1.98 -0.32 0.19; Zn 1.56 0.64 -1.20; In 0.63 -1.17 1.64; O 2.47 -0.10 0.48; O -1.43 -0.98 1.88; O 0.35 2.02 -1.63; O -2.08 -0.33 -1.74; O 1.10 -0.80 -2.51; O 1.30 -2.66 0.26; Ga 1.02 -2.35 -1.54; Zn -1.16 1.36 -2.76; O 1.47 0.12 3.00; O -2.97 1.43 0.75; Ga 2.64 1.23 1.89", "imaginary_wavenumber_cm⁻¹": 84}, "end": {"it_is": "a fluoride ion", "its_anions": [{"atom": "F", "its_metals_(and_how_many_O_each_has)": "Ga at 1.98 Å (4 O), Zn at 2.12 Å (4 O), In at 2.13 Å (5 O)", "Bader_charge_e": -0.8}]}, "end_over_the_start_eV": {"r²SCAN": 0.16, "HSE06": 0.23, "DD-PBE0": 0.26, "HISS": 0.38, "HSE06, relaxed": 0.23}, "barrier_eV": {"r²SCAN": 1.17, "HSE06": 1.19, "DD-PBE0": 1.19, "HISS": 1.24, "HSE06, relaxed": 1.2}, "barrier's_range_across_methods": {"eV": 0.07, "percent_of_their_mean": 6}, "zero-point_change_eV": 0.02, "rates": {"100 °C": {"prefactor_THz": 0.56, "log10_of_the_rate_per_second": {"r²SCAN": -4.1, "HSE06": -4.4, "DD-PBE0": -4.3, "HISS": -5.1, "HSE06, relaxed": -4.5}, "range_in_decades": 1.0}, "250 °C": {"prefactor_THz": 0.62, "log10_of_the_rate_per_second": {"r²SCAN": 0.5, "HSE06": 0.3, "DD-PBE0": 0.4, "HISS": -0.2, "HSE06, relaxed": 0.2}, "range_in_decades": 0.7}, "400 °C": {"prefactor_THz": 0.65, "log10_of_the_rate_per_second": {"r²SCAN": 3.0, "HSE06": 2.9, "DD-PBE0": 2.9, "HISS": 2.5, "HSE06, relaxed": 2.8}, "range_in_decades": 0.5}}}], "barriers_of_the_other_hops_that_were_found,_in_r²SCAN_at_the_lower_cutoff_eV": [1.27, 1.36, 2.31, 2.32, 2.35, 2.56], "notes": ["r²SCAN's search also met a minimum 0.19 eV under the start, with the defect 5.0 Å away and 4 of the atoms moved by over 0.5 Å."]}], "note_on_the_runs": "A run of rough relaxations has up to four, with the time of all and the steps of the longest.", "run_times": ["rough r²SCAN relaxations of a search, in our DFT code, 6 runs (172 atoms): 213 to 2,544 s each on 4 vCPUs (AMD EPYC, Intel Xeon).", "rough r²SCAN bands, with their saddles and descents, in our DFT code, 31 runs (172 atoms): 717 to 7,054 s each on 4 vCPUs (AMD EPYC, Intel Xeon).", "r²SCAN saddle search and single point, in our DFT code, 2 runs (172 atoms): 637 to 814 s each on 8 vCPUs (Intel Xeon).", "single points in HSE06, DD-PBE0, HISS, with the search for lower states, in our DFT code, 4 runs (172 atoms): 686 to 1,497 s each on 16 vCPUs (AMD EPYC, Intel Xeon).", "HSE06 saddle search and single point, in our DFT code (172 atoms): 41 s on one H100.", "r²SCAN relaxation and single point, in our DFT code, 2 runs (172 atoms): 231 to 676 s each on 8 vCPUs (Intel Xeon).", "HSE06 relaxation and single point, in our DFT code (172 atoms): 478 s on 16 vCPUs (AMD EPYC).", "the whole cell's rough r²SCAN force constants, by finite differences, in our DFT code, 3 runs (172 atoms): 13,147 to 23,254 s each on 4 vCPUs (AMD EPYC, Intel Xeon).", "HSE06 saddle search and single point, in our DFT code (172 atoms): 751 s on 16 vCPUs (AMD EPYC).", "HSE06 relaxation and single point, in our DFT code (172 atoms): 36 s on one H100.", "the whole cell's rough r²SCAN force constants, by finite differences, in our DFT code (172 atoms): 241 s on one H100.", "single points in r²SCAN, HSE06, DD-PBE0, HISS, with the search for lower states, in our DFT code, 2 runs (172 atoms): 42 to 58 s each on one H100."]}